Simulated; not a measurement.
{"series": "added HF (3 for each (1×1) cell), on bare (001) faces of the class: oxide", "what_changes": "the material, and with it the slab's cell and thickness", "about": "These values are gathered from the members' own records, and the series may have further members that aren't given here. A pair of members is compared in the methods that have both. The methods disagree on it if two put it in opposite orders, each by more than any stated margin, and it's otherwise too close to tell if one is within that margin. Signs are counted likewise. A percentage is null where the mean size is within the margin. Agreement between methods doesn't show that they're right.", "quantities": [{"quantity": "the mean energy of HF(g) → HF(surface, split or whole), in eV", "methods_and_checks": [{"for": ["a rearranged form of bare monoclinic HfO₂(001), at 11.4 per nm²", "a rearranged form of bare monoclinic ZrO₂(001), at 11.2 per nm²"], "about": "r²SCAN+rVV10, on the lowest structures that a search on learned potentials and DFT's relaxations found. A mean or a change counts from the starting surface. RPBE, rev-vdW-DF2 and HSE06 are single points on the r²SCAN+rVV10 structures and lattice, and of those only rev-vdW-DF2 has dispersion. The cell keeps the untreated lattice, so a modified layer can be strained. Energies have no zero-point, thermal or spin–orbit terms, and none is a barrier. These values haven't been checked against measurements. The starting surface is a rearranged form, which a search with nothing added found below the surface as it was first made."}, {"for": ["bare monoclinic WO₃(001), at 5.5 per nm²"], "about": "r²SCAN+rVV10, on the lowest structures that a search on learned potentials and DFT's relaxations found. A mean or a change counts from the starting surface. RPBE, rev-vdW-DF2 and HSE06 are single points on the r²SCAN+rVV10 structures and lattice, and of those only rev-vdW-DF2 has dispersion. The cell keeps the untreated lattice, so a modified layer can be strained. Energies have no zero-point, thermal or spin–orbit terms, and none is a barrier. These values haven't been checked against measurements."}], "members": [{"member": "a rearranged form of bare monoclinic HfO₂(001), at 11.4 per nm²", "note": "Back bonds broken in the cell: 4. Added atoms that lie beneath a neighbour, other than H on N, O or a halogen: 0. Still whole: 0 of the 12 HF. Formed, and still on the surface: 4 H₂O (4 bonded to an atom of the surface).", "r²SCAN+rVV10": -1.85, "RPBE": -1.02, "rev-vdW-DF2": -1.58, "HSE06": -1.49}, {"member": "a rearranged form of bare monoclinic ZrO₂(001), at 11.2 per nm²", "note": "Back bonds broken in the cell: 4. Added atoms that lie beneath a neighbour, other than H on N, O or a halogen: 0. Still whole: 0 of the 12 HF. Formed, and still on the surface: 4 H₂O (4 bonded to an atom of the surface).", "r²SCAN+rVV10": -1.79, "RPBE": -0.98, "rev-vdW-DF2": -1.54, "HSE06": -1.44}, {"member": "bare monoclinic WO₃(001), at 5.5 per nm²", "note": "The added atoms lie on the surface, and break none of its back bonds. Still whole: 0 of the 6 HF. Formed, and still on the surface: 2 H₃O⁺.", "r²SCAN+rVV10": -1.05, "RPBE": -0.28, "rev-vdW-DF2": -0.86, "HSE06": -0.67}], "agreement": {"margin": 0.03, "all methods": {"on_each_member's_sign": {"agree": 3, "disagree": 0}, "on_each_pair's_order": {"agree": 3, "disagree": 0}}, "RPBE against r²SCAN+rVV10": {"on_each_member's_sign": {"agree": 3, "disagree": 0}, "on_each_pair's_order": {"agree": 3, "disagree": 0}, "mean_difference": 0.803, "mean_absolute_difference_as_percent_of_the_mean_size": 51.4, "mean_absolute_difference_in_changes_between_members_as_percent_of_their_mean_size": 7.5}, "rev-vdW-DF2 against r²SCAN+rVV10": {"on_each_member's_sign": {"agree": 3, "disagree": 0}, "on_each_pair's_order": {"agree": 3, "disagree": 0}, "mean_difference": 0.237, "mean_absolute_difference_as_percent_of_the_mean_size": 15.1, "mean_absolute_difference_in_changes_between_members_as_percent_of_their_mean_size": 10.0}, "HSE06 against r²SCAN+rVV10": {"on_each_member's_sign": {"agree": 3, "disagree": 0}, "on_each_pair's_order": {"agree": 3, "disagree": 0}, "mean_difference": 0.363, "mean_absolute_difference_as_percent_of_the_mean_size": 23.2, "mean_absolute_difference_in_changes_between_members_as_percent_of_their_mean_size": 3.7}}}, {"quantity": "the rise of the vacuum level over the slab's inside, in eV", "methods_and_checks": [{"for": ["a rearranged form of bare monoclinic HfO₂(001), at 11.4 per nm²", "a rearranged form of bare monoclinic ZrO₂(001), at 11.2 per nm²"], "about": "r²SCAN+rVV10, on the lowest structures that a search on learned potentials and DFT's relaxations found. A mean or a change counts from the starting surface. RPBE, rev-vdW-DF2 and HSE06 are single points on the r²SCAN+rVV10 structures and lattice, and of those only rev-vdW-DF2 has dispersion. The cell keeps the untreated lattice, so a modified layer can be strained. Energies have no zero-point, thermal or spin–orbit terms, and none is a barrier. These values haven't been checked against measurements. The starting surface is a rearranged form, which a search with nothing added found below the surface as it was first made. A rebuilt layer's shift of levels depends on the structure that its search ended in, which all the methods share. In 76 such layers a second search moved it by a mean 22% (0.24 eV) in r²SCAN+rVV10, and by up to 2 eV, with a change of sign. It moved 78 plain overlayers' shifts by a mean 4%, and seven of those by 0.05 to 0.5 eV."}, {"for": ["bare monoclinic WO₃(001), at 5.5 per nm²"], "about": "r²SCAN+rVV10, on the lowest structures that a search on learned potentials and DFT's relaxations found. A mean or a change counts from the starting surface. RPBE, rev-vdW-DF2 and HSE06 are single points on the r²SCAN+rVV10 structures and lattice, and of those only rev-vdW-DF2 has dispersion. The cell keeps the untreated lattice, so a modified layer can be strained. Energies have no zero-point, thermal or spin–orbit terms, and none is a barrier. These values haven't been checked against measurements."}], "members": [{"member": "a rearranged form of bare monoclinic HfO₂(001), at 11.4 per nm²", "r²SCAN+rVV10": -1.06, "RPBE": -0.98, "rev-vdW-DF2": -1.05, "HSE06": -1.04}, {"member": "a rearranged form of bare monoclinic ZrO₂(001), at 11.2 per nm²", "r²SCAN+rVV10": -0.85, "RPBE": -0.77, "rev-vdW-DF2": -0.85, "HSE06": -0.85}, {"member": "bare monoclinic WO₃(001), at 5.5 per nm²", "r²SCAN+rVV10": 0.01, "RPBE": -0.01, "rev-vdW-DF2": -0.01, "HSE06": 0.05}], "agreement": {"margin": 0.03, "all methods": {"on_each_member's_sign": {"agree": 2, "disagree": 0, "too_close_to_tell": 1}, "on_each_pair's_order": {"agree": 3, "disagree": 0}}, "RPBE against r²SCAN+rVV10": {"on_each_member's_sign": {"agree": 2, "disagree": 0, "too_close_to_tell": 1}, "on_each_pair's_order": {"agree": 3, "disagree": 0}, "mean_difference": 0.0467, "mean_absolute_difference_as_percent_of_the_mean_size": 9.4, "mean_absolute_difference_in_changes_between_members_as_percent_of_their_mean_size": 9.3}, "rev-vdW-DF2 against r²SCAN+rVV10": {"on_each_member's_sign": {"agree": 2, "disagree": 0, "too_close_to_tell": 1}, "on_each_pair's_order": {"agree": 3, "disagree": 0}, "mean_difference": -0.00333, "mean_absolute_difference_as_percent_of_the_mean_size": 1.6, "mean_absolute_difference_in_changes_between_members_as_percent_of_their_mean_size": 2.8}, "HSE06 against r²SCAN+rVV10": {"on_each_member's_sign": {"agree": 2, "disagree": 0, "too_close_to_tell": 1}, "on_each_pair's_order": {"agree": 3, "disagree": 0}, "mean_difference": 0.02, "mean_absolute_difference_as_percent_of_the_mean_size": 3.1, "mean_absolute_difference_in_changes_between_members_as_percent_of_their_mean_size": 3.7}}}]}